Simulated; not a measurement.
{"formula": "BaAuAl2Si", "space_group": "I4mm", "property": "Bader charges", "method": {"name": "r²SCAN, with Bader's analysis of the density", "program": "our DFT code", "known_error": "In our tests on over 100 crystals, our DFT code's and VASP's mean charges of an element differed by 0.01 e in the median, and by about 0.3 e at most, in perchlorates, where our DFT code's match a calculation with all the electrons."}, "notes": ["A Bader charge is not an oxidation state: in a salt it's usually smaller, and in an alloy it also counts how the atoms share the space.", "Our own script averages the atoms' charges, and gives any maximum of the density on a bond between two like atoms of a non-metal or metalloid to those atoms.", "Electrons between the atoms, as in an electride, count as an atom's unless the density has a maximum there.", "The values leave out spin–orbit coupling."], "values": {"mean_charges_e": {"Ba": 1.21, "Au": -2.46, "Al": 1.47, "Si": -1.68}, "mean_basin_volumes_Å3": {"Ba": 24.7, "Au": 33.9, "Al": 10.7, "Si": 29.0}}, "structure": {"cell": {"a": 4.424, "c": 11.142}, "sites": [["Ba", "2a", 0, 0, 0], ["Au", "2a", 0, 0, 0.3629], ["Al", "4b", 0, 0.5, 0.2431], ["Si", "2a", 0, 0, 0.6028]], "relaxed_in": "r²SCAN", "starting_structure": "a guess, made by putting other elements into a known structure and scaling its cell"}, "ground_state": {"method": "r²SCAN", "program": "our DFT code", "energy_above_hull_meV_per_atom": 0, "magnetic_order": "none"}, "run_times": {"this_property": ["Our DFT code, r²SCAN single point with Bader charges (5 atoms, 864 k-points): 14 s on 4 vCPUs (AMD EPYC)."]}}